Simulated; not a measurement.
{"series": "The cleavage of hcp crystals on (0 0 0 1), with H between sites, 1 in 2 cells", "what_changes": "the crystal", "about": "These values are gathered from the members' own records, and the series may have further members that aren't given here. A pair of members is compared in the methods that have both. The methods disagree on it if two put it in opposite orders, each by more than any stated margin, and it's otherwise too close to tell if one is within that margin. Signs are counted likewise. A percentage is null where the mean size is within the margin. Agreement between methods doesn't show that they're right.", "quantities": [{"quantity": "the change in the relaxed work of separation, in eV for each guest", "methods_and_checks": [{"for": ["Co"], "about": "The work of separation is the energy to part the crystal at a cut, per unit area, and so is the sum of the two new faces' energies. The rigid one moves the two sides apart with no atom relaxed, and the traction is its slope with the opening. The relaxed work's change for each guest is the guest's energy on the new face less that in the crystal, which is the segregation energy in Rice and Wang's theory of embrittlement. A negative one weakens the crystal. The number of guests is fixed, as in a fast fracture, and every cell is neutral. PBEsol relaxed a member in VASP 6.6.1 (a patched build), and any other functional is a single point on its structures, strained to its own lattice but for HSE06 and r²SCAN+rVV10. On the cases calculated so far, the main method passed its check against published measurements, most of them taken from abstracts or at second hand: against hydrogen's measured heats of adsorption on metals, less those of solution, the sign was right in 16 of 16. The size was off by 27% (0.19 eV) at the median of 16, and typically 1.3 times the measured one, and the order was right in 96% of the pairs whose measurements differ by over 30%."}, {"for": ["Ru"], "about": "The work of separation is the energy to part the crystal at a cut, per unit area, and so is the sum of the two new faces' energies. The rigid one moves the two sides apart with no atom relaxed, and the traction is its slope with the opening. The relaxed work's change for each guest is the guest's energy on the new face less that in the crystal, which is the segregation energy in Rice and Wang's theory of embrittlement. A negative one weakens the crystal. The number of guests is fixed, as in a fast fracture, and every cell is neutral. r²SCAN relaxed a member in VASP 6.6.1 (a patched build), and any other functional is a single point on its structures, strained to its own lattice but for HSE06 and r²SCAN+rVV10. On the cases calculated so far, the main method passed its check against published measurements, most of them taken from abstracts or at second hand: against hydrogen's measured heats of adsorption on metals, less those of solution, the sign was right in 16 of 16. The size was off by 27% (0.19 eV) at the median of 16, and typically 1.3 times the measured one, and the order was right in 96% of the pairs whose measurements differ by over 30%."}], "members": [{"member": "Co", "PBEsol": -0.59, "r2SCAN": -0.65, "RPBE": -0.61, "r2SCAN+rVV10": -0.64}, {"member": "Ru", "r2SCAN": -0.99, "PBEsol": -0.94, "RPBE": -0.91, "r2SCAN+rVV10": -0.97}], "agreement": {"margin": 0.03, "all methods": {"on_each_member's_sign": {"agree": 2, "disagree": 0}, "on_each_pair's_order": {"agree": 1, "disagree": 0}}, "r2SCAN against PBEsol": {"on_each_member's_sign": {"agree": 2, "disagree": 0}, "on_each_pair's_order": {"agree": 1, "disagree": 0}, "mean_difference": -0.055, "mean_absolute_difference_as_percent_of_the_mean_size": 7.2, "mean_absolute_difference_in_changes_between_members_as_percent_of_their_mean_size": 2.9}, "RPBE against PBEsol": {"on_each_member's_sign": {"agree": 2, "disagree": 0}, "on_each_pair's_order": {"agree": 1, "disagree": 0}, "mean_difference": 0.005, "mean_absolute_difference_as_percent_of_the_mean_size": 3.3, "mean_absolute_difference_in_changes_between_members_as_percent_of_their_mean_size": 14.3}, "r2SCAN+rVV10 against PBEsol": {"on_each_member's_sign": {"agree": 2, "disagree": 0}, "on_each_pair's_order": {"agree": 1, "disagree": 0}, "mean_difference": -0.04, "mean_absolute_difference_as_percent_of_the_mean_size": 5.2, "mean_absolute_difference_in_changes_between_members_as_percent_of_their_mean_size": 5.7}}}, {"quantity": "the change in the peak of the rigid traction, in per cent", "methods_and_checks": [{"for": ["Co"], "about": "The work of separation is the energy to part the crystal at a cut, per unit area, and so is the sum of the two new faces' energies. The rigid one moves the two sides apart with no atom relaxed, and the traction is its slope with the opening. The relaxed work's change for each guest is the guest's energy on the new face less that in the crystal, which is the segregation energy in Rice and Wang's theory of embrittlement. A negative one weakens the crystal. The number of guests is fixed, as in a fast fracture, and every cell is neutral. PBEsol relaxed a member in VASP 6.6.1 (a patched build), and any other functional is a single point on its structures, strained to its own lattice but for HSE06 and r²SCAN+rVV10. On the cases calculated so far, the main method passed its check against published measurements, most of them taken from abstracts or at second hand: against hydrogen's measured heats of adsorption on metals, less those of solution, the sign was right in 16 of 16. The size was off by 27% (0.19 eV) at the median of 16, and typically 1.3 times the measured one, and the order was right in 96% of the pairs whose measurements differ by over 30%."}, {"for": ["Ru"], "about": "The work of separation is the energy to part the crystal at a cut, per unit area, and so is the sum of the two new faces' energies. The rigid one moves the two sides apart with no atom relaxed, and the traction is its slope with the opening. The relaxed work's change for each guest is the guest's energy on the new face less that in the crystal, which is the segregation energy in Rice and Wang's theory of embrittlement. A negative one weakens the crystal. The number of guests is fixed, as in a fast fracture, and every cell is neutral. r²SCAN relaxed a member in VASP 6.6.1 (a patched build), and any other functional is a single point on its structures, strained to its own lattice but for HSE06 and r²SCAN+rVV10. On the cases calculated so far, the main method passed its check against published measurements, most of them taken from abstracts or at second hand: against hydrogen's measured heats of adsorption on metals, less those of solution, the sign was right in 16 of 16. The size was off by 27% (0.19 eV) at the median of 16, and typically 1.3 times the measured one, and the order was right in 96% of the pairs whose measurements differ by over 30%."}], "members": [{"member": "Co", "PBEsol": -9.1, "r2SCAN": -14.5, "RPBE": -10.6, "r2SCAN+rVV10": -13.9}, {"member": "Ru", "r2SCAN": -14.6, "PBEsol": -12.5, "RPBE": -13.5, "r2SCAN+rVV10": -13.9}], "agreement": {"margin": 1.0, "all methods": {"on_each_member's_sign": {"agree": 2, "disagree": 0}, "on_each_pair's_order": {"agree": 0, "disagree": 0, "too_close_to_tell": 1}}, "r2SCAN against PBEsol": {"on_each_member's_sign": {"agree": 2, "disagree": 0}, "on_each_pair's_order": {"agree": 0, "disagree": 0, "too_close_to_tell": 1}, "mean_difference": -3.75, "mean_absolute_difference_as_percent_of_the_mean_size": 34.7, "mean_absolute_difference_in_changes_between_members_as_percent_of_their_mean_size": 97.1}, "RPBE against PBEsol": {"on_each_member's_sign": {"agree": 2, "disagree": 0}, "on_each_pair's_order": {"agree": 1, "disagree": 0}, "mean_difference": -1.25, "mean_absolute_difference_as_percent_of_the_mean_size": 11.6, "mean_absolute_difference_in_changes_between_members_as_percent_of_their_mean_size": 14.7}, "r2SCAN+rVV10 against PBEsol": {"on_each_member's_sign": {"agree": 2, "disagree": 0}, "on_each_pair's_order": {"agree": 0, "disagree": 0, "too_close_to_tell": 1}, "mean_difference": -3.1, "mean_absolute_difference_as_percent_of_the_mean_size": 28.7, "mean_absolute_difference_in_changes_between_members_as_percent_of_their_mean_size": 100.0}}}]}